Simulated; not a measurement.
{"formula": "Y3Ag2Sn4", "space_group": "C2/m", "property": "orbital make-up of the electronic states", "method": {"name": "r²SCAN, with Löwdin's projections of the states", "program": "our DFT code", "known_error": "In our tests on 61 crystals, our DFT code and VASP agreed within 0.05 eV on a centre and 1 point on a share nine times in ten, but another choice of orbitals often changes a share by 10 to 60% of itself, and typically moves a centre by 0.1 eV, or by 0.3 for an early metal's d and 0.7 for a metal's p."}, "notes": ["Our DFT code projects the states on free atoms' orbitals, made orthogonal by Löwdin's method, and our own script averages over energy, so counts and shares are approximate.", "A shell's centre is the mean energy of the middle 80% of its filled states, over all its element's atoms, and its marks are the means around their 10% and 90% points. Its count includes its share of the bonds, so a formally empty shell has one too.", "Energies are from the Fermi level, and states are counted down to −12 eV, or −17 for Y 4d, Sn 5s and Sn 5p. A shell may have gaps between its marks, so its centre is a mean and needn't be a level. Weight in a distant band can pull a mark far out, and the centre too.", "Densities of states are of both spins, and are converged to about 5%, except beside narrow peaks and in dips. Those at the Fermi level are averaged over about 0.1 eV, so beside a steep edge they take in its tail.", "The rest of the states lies in shells that aren't named, such as most elements' outer s, or in no orbital, as between the atoms. Most metals' empty p shells aren't projected on, so their neighbours' counts and shares take in part of that weight.", "The d shell of Y is wide enough to take in part of the neighbours' states, so its weight in the filled states and at the Fermi level can be too high.", "These states are calculated without spin–orbit coupling, which would split Sn 5p."], "caution": "The crystal's structure or ground state is in some doubt; see the notes after the results.", "values": {"filled_shells": {"Y 4d": {"electrons_per_atom": 2.1, "centre_eV": -2.31, "lower_mark_eV": -7.0, "upper_mark_eV": -0.4}, "Ag 4d": {"electrons_per_atom": 9.8, "centre_eV": -5.59, "lower_mark_eV": -6.3, "upper_mark_eV": -4.6}, "Sn 5s": {"electrons_per_atom": 1.4, "centre_eV": -7.89, "lower_mark_eV": -9.6, "upper_mark_eV": -3.7}, "Sn 5p": {"electrons_per_atom": 3.0, "centre_eV": -2.84, "lower_mark_eV": -6.2, "upper_mark_eV": -1.0}}, "states_at_the_fermi_level_per_eV_per_atom": 0.27, "mean_states_per_eV_per_atom_in_ranges_from_the_fermi_level": {"−1.5 to 0 eV": 0.4, "−0.3 to 0 eV": 0.35, "0 to 0.3 eV": 0.25, "0 to 1.5 eV": 0.45}, "shares_at_the_fermi_level_percent": {"Y 4d": 56, "Sn 5p": 32, "Ag 4d": 3, "Sn 5s": 3, "the rest": 7}, "states_at_the_fermi_level_per_eV_per_atom_of_its_element": {"Y 4d": 0.45, "Ag 4d": 0.04, "Sn 5s": 0.015, "Sn 5p": 0.19}}, "structure": {"cell": {"a": 11.682, "b": 4.564, "c": 8.854, "beta": 108.5}, "sites": [["Y", "2a", 0, 0, 0], ["Y", "4i", 0.3671, 0, 0.308], ["Ag", "4i", 0.3019, 0, 0.6193], ["Sn", "4i", 0.0655, 0, 0.3818], ["Sn", "4i", 0.2999, 0, 0.9308]], "relaxed_in": "r²SCAN", "starting_structure": "a guess, made by putting other elements into a known structure and scaling its cell"}, "ground_state": {"method": "r²SCAN", "program": "our DFT code", "energy_above_hull_meV_per_atom": 65, "magnetic_order": "none"}, "notes_on_the_results": {"notes": ["Within 1.5 eV of the Fermi level the density of states, per eV and atom and averaged over about 0.1 eV, is highest (0.84) at the upper end of that range. Within 1.5 eV of the Fermi level it is lowest (0.25) at +0.15 eV.", "The remaining notes are on the crystal's structure and ground state.", "The crystal's relaxation moved far from the starting structure."]}, "run_times": {"this_property": ["Our DFT code, r²SCAN single point with density of states (9 atoms, 405 k-points, 2,048-point k-mesh for the density of states): 52 s on 16 vCPUs (AMD EPYC)."]}}